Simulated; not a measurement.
{"subject": "Segregation of Zr to the (10-12)[1-210] symmetric tilt boundary of Ru (hcp)", "series": ["Guests at the (10-12)[1-210] symmetric tilt boundary of Ru (hcp), in which the guest changes", "Zr at the grain boundaries of Ru (hcp), in which the boundary changes", "Zr at the (10-12)[1-210] symmetric tilt boundary of hcp metals, in which the host changes"], "method": "Plane-wave PAW r²SCAN, at a cutoff of 450 eV, with no spin–orbit coupling, zero-point energy or entropy. The periodic cell has 128 sites and one guest for every 0.69 nm² of the boundary, 8.3 Å from its images. Its size is fixed, and its second boundary, whose atoms are held, is 12.7 Å away. The learned potential PET-MAD proposed forms at the boundary from 21 starts. r²SCAN relaxed 6 of those forms, mostly the likeliest to be lowest. The perfect crystal, in a cell of 96 sites, was searched likewise. The starts had the guest both on sites and in holes, and an atom that it replaces goes to the perfect crystal. A guest beside a vacancy wasn't tried, and a large one may lie lower there. Relaxations ran to 0.015 eV/Å, looser than the program's default, on 6 k-points with a Gaussian smearing of 0.25 eV. Each energy is a single point on 36 k-points, at a smearing of 0.15 eV, with a search for lower electronic states, extrapolated to no smearing. In those the program solves a few k-points and interpolates to the rest, which isn't its default, and the search's trials take a coarser mesh. The other cells' meshes are about as dense. The other methods are such single points on r²SCAN's lowest structures, scaled to their own volume of Ru: PBEsol (360 eV, lengths × 0.9954) and RPBE (360 eV, lengths × 1.0116). Neighbours are an element's atoms up to 1.25 times as far as its nearest. A segregation energy is a form's energy less that of the guest's lowest form in the perfect crystal, so a negative one means that the boundary binds it. Whether the guest would dissolve or precipitate isn't tested.", "known_errors": "In our tests on 14 cases in metals, twice the area moved the lowest segregation energy by 0.04 eV on average (6% of the mean size, and at most 0.20 eV), and the change in the work of separation by 0.05 eV on average (5% of the mean size, and at most 0.39 eV). Harder searches on other potentials found a form over 0.05 eV lower, in the bulk or at the boundary, in none of 40 random cases, and on the faces in 1 of 40.", "lab_check": "This sort missed its lab check, of segregation energies in metals. Differences between guests' enthalpies in one metal were off by 0.43 eV, or 139% of their measured size. The median of three of our higher-energy boundaries stood for a polycrystal. Ours is the lowest site's energy at 0 K, while a measurement is made hot, and averages over many sites.", "clean_boundary": {"method": "r²SCAN", "crystal": "hcp", "disorientation_deg": 84.59, "energy_J_m2": 0.97, "excess_volume_A": 0.09, "work_of_separation_J_m2": 5.69, "roomiest_hole_radius_A": 1.89, "roomiest_hole_radius_in_the_bulk_A": 1.89, "repeat_in_coincidence_cells": 1, "found_by": "A search of 2,447 trials on interatomic potentials, ranked by the learned PET-MAD, varied the grains' slide, the boundary's number of atoms and its repeat, at the crystal's composition. r²SCAN relaxed the lowest candidates, and this is the lowest of those that ended soundly, or the simplest that ties with it."}, "in_the_perfect_crystal": [{"form": "in place of Ru", "r²SCAN": {"site_without_the_guest": {"neighbours": "12 Ru at a mean 2.67 Å", "Voronoi_volume_A3": 13.5}, "guest_to_neighbours_A": {"Ru": [2.71, 2.71, 2.71, 2.71, 2.71, 2.71, 2.76, 2.76, 2.76, 2.76, 2.76, 2.77]}, "guest_Voronoi_volume_A3": 14.5, "largest_move_of_the_host_A": 0.07, "guest_Bader_charge_e": 1.58}}], "at_the_boundary": [{"form": "in place of Ru, on the plane (the roomiest site)", "such_places_per_nm2": 5.84, "r²SCAN": {"site_without_the_guest": {"neighbours": "13 Ru at a mean 2.79 Å", "Voronoi_volume_A3": 14.8}, "guest_to_neighbours_A": {"Ru": [2.63, 2.73, 2.73, 2.79, 2.8, 2.8, 2.8, 2.95, 2.95, 2.96, 2.96, 2.98, 2.98]}, "guest_Voronoi_volume_A3": 15.8, "largest_move_of_the_host_A": 0.12, "guest_Bader_charge_e": 1.62, "segregation_energy_eV": -1.01}}, {"form": "in place of Ru, 1.3 Å from the plane", "such_places_per_nm2": 11.68, "r²SCAN": {"site_without_the_guest": {"neighbours": "12 Ru at a mean 2.68 Å", "Voronoi_volume_A3": 13.6}, "guest_to_neighbours_A": {"Ru": [2.67, 2.67, 2.73, 2.74, 2.74, 2.76, 2.76, 2.77, 2.77, 2.8, 2.8, 2.95]}, "guest_Voronoi_volume_A3": 14.8, "largest_move_of_the_host_A": 0.19, "guest_Bader_charge_e": 1.57, "segregation_energy_eV": -0.38}}, {"form": "in place of Ru, 3.4 Å from the plane", "such_places_per_nm2": 11.68, "r²SCAN": {"site_without_the_guest": {"neighbours": "12 Ru at a mean 2.68 Å", "Voronoi_volume_A3": 13.6}, "guest_to_neighbours_A": {"Ru": [2.68, 2.73, 2.73, 2.74, 2.74, 2.75, 2.76, 2.77, 2.78, 2.78, 2.81, 2.81]}, "guest_Voronoi_volume_A3": 14.8, "largest_move_of_the_host_A": 0.14, "guest_Bader_charge_e": 1.59, "segregation_energy_eV": -0.29}}, {"form": "in place of Ru, 2.9 Å from the plane", "such_places_per_nm2": 11.68, "r²SCAN": {"site_without_the_guest": {"neighbours": "12 Ru at a mean 2.68 Å", "Voronoi_volume_A3": 13.6}, "guest_to_neighbours_A": {"Ru": [2.65, 2.65, 2.7, 2.7, 2.7, 2.73, 2.73, 2.77, 2.77, 2.82, 2.82, 2.99]}, "guest_Voronoi_volume_A3": 14.7, "largest_move_of_the_host_A": 0.1, "guest_Bader_charge_e": 1.56, "segregation_energy_eV": -0.18}}, {"form": "in place of Ru, 1.9 Å from the plane", "such_places_per_nm2": 11.68, "r²SCAN": {"site_without_the_guest": {"neighbours": "12 Ru at a mean 2.69 Å", "Voronoi_volume_A3": 13.6}, "guest_to_neighbours_A": {"Ru": [2.59, 2.59, 2.64, 2.64, 2.7, 2.76, 2.76, 2.82, 2.82, 2.93, 2.93, 2.98]}, "guest_Voronoi_volume_A3": 14.7, "largest_move_of_the_host_A": 0.14, "guest_Bader_charge_e": 1.55, "segregation_energy_eV": -0.16}}, {"form": "in place of Ru, on the plane (the tightest site)", "such_places_per_nm2": 5.84, "r²SCAN": {"site_without_the_guest": {"neighbours": "11 Ru at a mean 2.61 Å", "Voronoi_volume_A3": 12.9}, "guest_to_neighbours_A": {"Ru": [2.59, 2.59, 2.59, 2.59, 2.69, 2.7, 2.7, 2.7, 2.7, 2.8, 2.8]}, "guest_Voronoi_volume_A3": 14.0, "largest_move_of_the_host_A": 0.1, "guest_Bader_charge_e": 1.49, "segregation_energy_eV": 0.21}}], "lowest_form": {"segregation_energy_eV": {"r²SCAN": -1.01, "PBEsol": -1.04, "RPBE": -0.94}, "agreement": "The methods agree on the sign. In r²SCAN, PBEsol and RPBE the boundary binds the guest. They span 0.10 eV, or 10% of the largest."}, "cohesion": {"method": "The cell is parted at the weakest cut that was found for the clean boundary (others may be as weak) by 13 Å of vacuum, with a dipole correction, and relaxed. The change in the work of separation is the guest's energy on the faces less that in its lowest form at the boundary (Rice and Wang's measure), so a positive one strengthens it and a negative one embrittles it. This is ideal brittle parting, with no plasticity, and it matters only as far as the guest gathers there. r²SCAN relaxed 5 of the potential's forms on the faces.", "lab_check": "This sort passed its lab check, of the sign of a guest's effect on cohesion in metals. Most of those measurements are loose, and the size of the change is unchecked.", "with_the_guest_in_its_lowest_form_on_or_just_under_either_face": {"form": "added, 0.6 Å beyond the outermost plane of a face", "r²SCAN": {"guest_to_neighbours_A": {"Ru": [2.62, 2.63, 2.69, 2.7, 2.74]}, "largest_move_of_the_host_A": 0.07, "guest_Bader_charge_e": 1.37, "change_in_work_function_eV": -0.75, "segregation_energy_eV": -1.6}, "change_in_work_of_separation_eV_per_guest": {"r²SCAN": -0.58, "PBEsol": -0.66, "RPBE": -0.39}, "at_this_coverage": {"r²SCAN": {"J_m2": -0.14, "percent_of_the_clean_work": -2.4}}, "agreement": "The methods agree on the sign. In r²SCAN, PBEsol and RPBE it lowers the work of separation of the boundary. They span 0.27 eV, or 41% of the largest."}, "with_the_guest_left_where_that_cut_finds_it": {"form": "in place of Ru, 1.0 Å beneath the outermost plane of a face, though open to the vacuum", "r²SCAN": {"site_without_the_guest": {"neighbours": "10 Ru at a mean 2.66 Å", "Voronoi_volume_A3": 17.3}, "guest_off_that_site_A": 0.43, "guest_to_neighbours_A": {"Ru": [2.63, 2.66, 2.67, 2.78, 2.78, 2.9, 2.9, 2.92, 2.92, 3.04]}, "largest_move_of_the_host_A": 0.16, "guest_Bader_charge_e": 1.58, "change_in_work_function_eV": -0.07, "segregation_energy_eV": -1.23}, "change_in_work_of_separation_eV_per_guest": {"r²SCAN": -0.21, "PBEsol": -0.21, "RPBE": -0.13}, "at_this_coverage": {"r²SCAN": {"J_m2": -0.05, "percent_of_the_clean_work": -0.9}}, "agreement": "The methods agree on the sign. In r²SCAN, PBEsol and RPBE it lowers the work of this parting, which isn't the easiest. They span 0.08 eV, or 38% of the largest."}}, "structure": {"about": "The lowest form at the boundary, relaxed in r²SCAN, in Å, from the guest outwards. The boundary is normal to z.", "cell": [[5.408, 6.333, 0.0], [-5.408, 6.333, 0.0], [0.0, 0.0, 25.388]], "atoms": "Zr 0.00 0.00 0.00; Ru 0.00 -2.63 0.00; Ru 2.73 0.00 0.00; Ru -2.73 0.00 0.00; Ru 1.38 1.99 1.39; Ru 1.38 1.99 -1.39; Ru -1.39 1.99 1.39; Ru -1.39 1.99 -1.39; Ru 1.36 -1.72 -1.98; Ru 1.36 -1.72 1.98; Ru -1.37 -1.72 1.98; Ru -1.37 -1.72 -1.98; Ru 0.00 0.29 -2.96; Ru 0.00 0.30 2.97; Ru 2.68 -2.57 0.00; Ru -2.69 -2.57 0.00; Ru 0.00 3.75 0.00; Ru 2.69 0.29 -2.93; Ru 2.69 0.29 2.93; Ru -2.70 0.29 -2.93; Ru -2.70 0.29 2.93; Ru 0.00 2.86 3.45; Ru 0.00 2.86 -3.45; Ru 1.36 -4.45 -1.32; Ru -1.37 -4.45 -1.32; Ru 1.36 -4.45 1.32; Ru -1.37 -4.45 1.32; Ru 0.00 -3.46 3.45; Ru 0.00 -3.46 -3.46; Ru 1.34 -1.46 -4.55; Ru 1.34 -1.46 4.55; Ru -1.35 -1.46 -4.55; Ru -1.35 -1.46 4.55; Ru 1.35 4.65 -1.95; Ru 1.35 4.65 1.95; Ru -1.36 4.65 -1.95; Ru -1.36 4.65 1.95; Ru 2.71 2.87 3.48; Ru 2.71 2.87 -3.48; Ru -2.71 2.87 3.48; Ru -2.72 2.87 -3.48; Ru 1.35 1.13 -5.05; Ru 1.35 1.13 5.05; Ru -1.36 1.13 -5.05; Ru -1.36 1.13 5.05; Ru 4.05 -1.46 4.54; Ru 4.05 -1.46 -4.54; Ru -4.06 -1.47 -4.54; Ru -4.06 -1.46 4.54; Ru 0.00 -6.32 0.00; Ru 4.05 1.12 -5.03; Ru 4.05 1.12 5.04; Ru -4.06 1.12 -5.04; Ru -4.06 1.12 5.04; Ru -0.01 -0.59 6.63; Ru -0.01 -0.59 -6.63; Ru 0.00 -6.04 -2.92; Ru 0.00 -6.04 2.93; Ru -0.01 3.14 -6.08; Ru 0.00 3.14 6.08; Ru 0.00 -3.20 -6.08; Ru 0.00 -3.20 6.08; Ru 2.70 -0.59 6.63; Ru 2.70 -0.59 -6.63; Ru -2.71 -0.59 6.63; Ru -2.71 -0.59 -6.63; Ru 2.70 3.14 -6.08; Ru 2.70 3.14 6.09; Ru -2.71 3.14 -6.08; Ru -2.71 3.14 6.09; Ru 1.35 1.42 7.68; Ru 1.35 1.42 -7.68; Ru -1.36 1.42 7.68; Ru -1.36 1.42 -7.68; Ru 1.35 -2.32 -8.17; Ru 1.35 -2.32 8.17; Ru -1.36 -2.32 8.17; Ru -1.36 -2.32 -8.17; Ru -0.01 5.73 6.62; Ru 0.00 5.73 -6.62; Ru 4.05 1.42 7.68; Ru 4.05 1.42 -7.68; Ru -4.06 1.42 7.68; Ru -4.06 1.42 -7.68; Ru 1.35 4.01 -8.17; Ru 1.35 4.01 8.17; Ru -1.36 4.01 -8.17; Ru -1.36 4.01 8.17; Ru -0.01 -0.33 -9.26; Ru -0.01 -0.33 9.26; Ru 2.70 -0.33 -9.25; Ru 2.70 -0.33 9.26; Ru -2.71 -0.33 -9.25; Ru -2.71 -0.33 9.26; Ru -0.01 2.25 9.78; Ru -0.01 2.25 -9.78; Ru 2.70 2.25 9.78; Ru 2.70 2.25 -9.78; Ru -2.71 2.25 9.78; Ru -2.71 2.25 -9.78; Ru -0.01 -4.09 9.78; Ru -0.01 -4.09 -9.78; Ru 1.35 -2.09 -10.74; Ru 1.35 -2.09 10.74; Ru -1.36 -2.09 -10.74; Ru -1.36 -2.09 10.74; Ru -0.01 6.00 -9.25; Ru -0.01 6.00 9.26; Ru 1.35 0.64 -11.38; Ru 1.35 0.64 11.39; Ru -1.36 0.64 -11.38; Ru -1.36 0.64 11.39; Ru 1.35 4.24 -10.74; Ru 1.35 4.24 10.74; Ru -1.36 4.24 -10.74; Ru -1.36 4.24 10.74; Ru 4.05 0.64 -11.38; Ru 4.05 0.64 11.39; Ru -4.06 0.64 -11.38; Ru -4.06 0.64 11.39; Ru -0.01 -1.21 -12.69; Ru -0.01 2.53 -12.69; Ru 2.70 -1.21 -12.69; Ru -2.71 -1.21 -12.69; Ru 2.70 2.53 -12.69; Ru -2.71 2.53 -12.69; Ru -0.01 -3.80 -12.69; Ru -0.01 5.12 -12.69"}, "run_times": ["relaxations with the learned potential PET-MAD, which propose the guest's sites, 3 runs (96 to 128 atoms): 101 to 182 s each on 16 vCPUs (AMD EPYC, Intel Xeon).", "r²SCAN relaxation, 13 runs (96 to 128 atoms): 79 to 1,320 s each on 8 vCPUs (AMD EPYC, Intel Xeon).", "r²SCAN single point, with a search for lower electronic states, in the DFT code, 2 runs (96 atoms): 659 to 694 s each on 8 vCPUs (AMD EPYC).", "PBEsol stresses of the perfect crystal, for its lattice, in the DFT code (2 atoms): 13 s on 16 vCPUs (AMD EPYC).", "PBEsol single point, with a search for lower electronic states, in the DFT code, 2 runs (96 atoms): 295 to 982 s each on 8 vCPUs (AMD EPYC, Intel Xeon).", "RPBE stresses of the perfect crystal, for its lattice, in the DFT code (2 atoms): 13 s on 16 vCPUs (AMD EPYC).", "RPBE single point, with a search for lower electronic states, in the DFT code, 2 runs (96 atoms): 255 to 483 s each on 8 vCPUs (AMD EPYC).", "r²SCAN single point, with a search for lower electronic states, in the DFT code, 7 runs (128 atoms): 493 to 1,387 s each on 16 vCPUs (AMD EPYC, Intel Xeon).", "PBEsol single point, with a search for lower electronic states, in the DFT code (128 atoms): 387 s on 16 vCPUs (AMD EPYC).", "PBEsol single point, with a search for lower electronic states, in the DFT code, 2 runs (128 atoms): 20 to 27 s each on one H200.", "RPBE single point, with a search for lower electronic states, in the DFT code (128 atoms): 388 s on 16 vCPUs (AMD EPYC).", "RPBE single point, with a search for lower electronic states, in the DFT code, 2 runs (128 atoms): 20 to 31 s each on one H200.", "r²SCAN relaxation, 5 runs (128 to 129 atoms): 253 to 521 s each on 16 vCPUs (AMD EPYC, Intel Xeon).", "r²SCAN relaxation (128 atoms): 19 s on one H100.", "r²SCAN single point, with a search for lower electronic states, in the DFT code (128 atoms): 62 s on one H200.", "r²SCAN single point, with a search for lower electronic states, in the DFT code, 3 runs (128 to 129 atoms): 68 to 87 s each on one H100.", "PBEsol single point, with a search for lower electronic states, in the DFT code, 2 runs (128 to 129 atoms): 32 to 34 s each on one H100.", "RPBE single point, with a search for lower electronic states, in the DFT code, 2 runs (128 to 129 atoms): 31 to 34 s each on one H100."]}